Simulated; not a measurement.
{"series": "Adsorption of pyridine on NHx-ended silicon nitride", "what_changes": "its form and face", "about": "These values are gathered from the members' own records, and the series may have further members that aren't given here. A pair of members is compared in the methods that have both. The methods disagree on it if two put it in opposite orders, each by more than any stated margin, and it's otherwise too close to tell if one is within that margin. Signs are counted likewise. A percentage is null where the mean size is within the margin. Agreement between methods doesn't show that they're right.", "quantities": [{"quantity": "adsorption energy, in eV", "methods_and_checks": ["Plane-wave PAW DFT, with one adsorbate in a periodic slab's cell. A learned potential proposed the poses, r²SCAN+rVV10 relaxed the best, and the other functionals took its lowest structure, which they relaxed again on metals and left as it was elsewhere, so another form may be lower in them. Each value is for the lowest structure found in which the adsorbate stays whole, counted from the clean slab and the free adsorbate, and is negative for binding. A member that reacted in every start, or in effect in its lowest structure, is missing. Reactions weren't searched for and no barrier was calculated, so a member with no remark on a lower product may be only metastable too. Members can also differ in their cell, as each one's coverage shows, and unlike surfaces in their slab's thickness and in how fully they're ended."], "members": [{"member": "β-Si₃N₄(0001) with 6.0 NH₂ and 6.0 NH per nm²", "note": "0.7 per nm²; no bond to the surface; its class is unchecked against measurements", "r²SCAN+rVV10": -0.42, "rev-vdW-DF2": -0.35, "RPBE-D3": -0.43, "HSE06-D3": -0.45, "ωB97M-V": -0.46}, {"member": "β-Si₃N₄(10-10) with 4.5 NH₂ and 4.5 NH per nm²", "note": "0.8 per nm²; hydrogen-bonded; its class is unchecked against measurements", "r²SCAN+rVV10": -0.59, "rev-vdW-DF2": -0.55, "RPBE-D3": -0.65, "HSE06-D3": -0.71, "ωB97M-V": -0.64}, {"member": "amorphous Si₃N₄ with 4.3 NH₂ and 4.3 NH per nm²", "note": "0.9 per nm²; N bonded to the surface's Si at 2.17 Å; counted from a metastable form of the clean slab; its class is unchecked against measurements", "r²SCAN+rVV10": -0.73, "rev-vdW-DF2": -0.65, "RPBE-D3": -0.65, "HSE06-D3": -0.75, "ωB97M-V": -0.75}], "agreement": {"margin": 0.05, "all methods": {"on_each_member's_sign": {"agree": 3, "disagree": 0}, "on_each_pair's_order": {"agree": 2, "disagree": 0, "too_close_to_tell": 1}}, "rev-vdW-DF2 against r²SCAN+rVV10": {"on_each_member's_sign": {"agree": 3, "disagree": 0}, "on_each_pair's_order": {"agree": 3, "disagree": 0}, "mean_difference": 0.0633, "mean_absolute_difference_as_percent_of_the_mean_size": 10.9, "mean_absolute_difference_in_changes_between_members_as_percent_of_their_mean_size": 12.9}, "RPBE-D3 against r²SCAN+rVV10": {"on_each_member's_sign": {"agree": 3, "disagree": 0}, "on_each_pair's_order": {"agree": 2, "disagree": 0, "too_close_to_tell": 1}, "mean_difference": 0.00333, "mean_absolute_difference_as_percent_of_the_mean_size": 8.6, "mean_absolute_difference_in_changes_between_members_as_percent_of_their_mean_size": 45.2}, "HSE06-D3 against r²SCAN+rVV10": {"on_each_member's_sign": {"agree": 3, "disagree": 0}, "on_each_pair's_order": {"agree": 2, "disagree": 0, "too_close_to_tell": 1}, "mean_difference": -0.0567, "mean_absolute_difference_as_percent_of_the_mean_size": 9.8, "mean_absolute_difference_in_changes_between_members_as_percent_of_their_mean_size": 32.3}, "ωB97M-V against r²SCAN+rVV10": {"on_each_member's_sign": {"agree": 3, "disagree": 0}, "on_each_pair's_order": {"agree": 3, "disagree": 0}, "mean_difference": -0.0367, "mean_absolute_difference_as_percent_of_the_mean_size": 6.3, "mean_absolute_difference_in_changes_between_members_as_percent_of_their_mean_size": 9.7}}}]}